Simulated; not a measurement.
{"material": "amorphous Si₅₈Mg₃₇Ti₅ oxide", "family": "silicate, aluminate and oxynitride glasses", "design": {"Al": 0, "Mg": 37, "Sr": 0, "La": 0, "Y": 0, "Sc": 0, "Ta": 0, "Ti": 5, "nitrogen": 0}, "nominal_atomic_percent": {"Si": 22.05, "Mg": 14.07, "Ti": 1.9, "O": 61.98}, "method": "One small cell of this glass, which a learned potential quenched from the melt. r²SCAN in the DFT code relaxed the atoms without spin, in a cell whose volume the potential had set, and HSE06 was run on the result. A gap lies between a cell's highest filled and lowest empty levels at Γ, so tail and defect states count. The formation energy is from the elements' crystals and O₂ and N₂ molecules, with no correction. The quench is many orders of magnitude faster than any real melt's, and the glass has no hydrogen or pores, so a deposited film may be denser or lighter. This composition may crystallise or unmix when it is really melted.", "check_against_measurements": "None of these values has been checked against measurements.", "atoms_in_the_cell": {"Mg": 11, "O": 49, "Si": 18, "Ti": 1}, "shows_crystalline_order": false, "formation_energy_ev_per_atom": -2.915, "r2scan_gap_ev": 3.632, "hse06_gap_ev": 5.027, "relaxation": {"converged": true, "steps": 8, "energy_change_ev": -0.127, "largest_force_left_ev_per_angstrom": 0.049}, "structure_from_the_learned_potential": {"cubic_cell_side_angstrom": 10.2, "positions_angstrom": {"Mg": [[5.075, 5.053, 4.556], [4.742, 6.266, 9.789], [6.979, 5.253, 7.606], [0.05, 5.319, 1.88], [2.242, 3.268, 5.041], [1.818, 6.811, 10.14], [0.126, 3.602, 7.229], [7.145, 2.553, 5.57], [1.626, 1.11, 3.092], [8.391, 6.681, 3.505], [9.575, 8.284, 1.12]], "O": [[4.716, 8.563, 5.875], [3.01, 9.999, 1.424], [7.92, 1.349, 1.216], [0.674, 2.685, 3.912], [0.659, 6.813, 7.8], [7.862, 8.201, 2.17], [6.921, 3.851, 1.575], [8.259, 9.936, 9.295], [5.583, 5.985, 6.186], [6.575, 5.78, 3.404], [3.027, 5.282, 9.337], [0.957, 1.249, 0.91], [3.089, 3.34, 1.103], [0.997, 8.853, 0.166], [9.302, 4.903, 3.614], [9.276, 2.092, 9.3], [6.358, 3.269, 7.185], [1.128, 7.36, 5.19], [8.09, 2.49, 3.583], [0.029, 7.296, 2.784], [4.199, 0.668, 7.153], [5.135, 8.468, 2.371], [2.042, 2.273, 6.879], [5.33, 7.48, 8.243], [3.329, 1.695, 3.996], [4.605, 5.226, 1.719], [6.598, 9.778, 7.179], [1.929, 5.571, 1.637], [3.096, 6.793, 6.849], [3.536, 7.604, 0.493], [5.725, 1.701, 2.581], [0.848, 9.646, 3.67], [9.028, 3.196, 5.755], [2.419, 0.568, 9.042], [3.94, 2.738, 8.775], [6.223, 8.928, 0.082], [1.387, 4.825, 6.189], [5.498, 3.196, 4.653], [9.907, 6.491, 0.01], [2.689, 7.906, 3.073], [9.882, 3.556, 1.263], [1.346, 3.215, 9.336], [6.491, 1.875, 9.369], [8.135, 7.25, 8.304], [9.006, 4.904, 8.072], [3.245, 4.506, 3.75], [5.818, 4.605, 9.227], [6.457, 6.521, 0.877], [5.7, 0.731, 5.007]], "Si": [[2.847, 3.76, 9.734], [5.733, 3.119, 8.645], [4.665, 7.187, 6.771], [1.167, 8.088, 3.701], [6.215, 5.265, 1.922], [9.426, 3.378, 4.17], [5.277, 10.019, 6.288], [1.849, 10.2, 0.255], [3.027, 1.497, 7.85], [7.171, 2.364, 2.226], [0.214, 2.572, 0.192], [1.563, 6.403, 6.446], [6.436, 8.118, 1.452], [7.949, 1.24, 9.791], [3.583, 8.477, 1.833], [4.919, 1.834, 4.006], [3.123, 4.658, 2.16], [9.486, 6.344, 8.622]], "Ti": [[6.987, 8.712, 8.627]]}}, "structure_relaxed_by_dft": {"cubic_cell_side_angstrom": 10.2, "positions_angstrom": {"Mg": [[5.061, 5.07, 4.526], [4.74, 6.268, 9.771], [6.963, 5.194, 7.582], [0.109, 5.299, 1.978], [2.218, 3.284, 5.046], [1.821, 6.807, 10.134], [0.111, 3.611, 7.245], [7.108, 2.497, 5.569], [1.586, 1.085, 3.159], [8.385, 6.658, 3.51], [9.628, 8.247, 1.19]], "O": [[4.719, 8.556, 5.868], [3.015, 9.996, 1.435], [7.931, 1.372, 1.22], [0.647, 2.681, 3.948], [0.71, 6.805, 7.821], [7.88, 8.184, 2.178], [6.898, 3.838, 1.599], [8.253, 10.024, 9.253], [5.633, 5.989, 6.155], [6.562, 5.8, 3.379], [3.031, 5.28, 9.318], [0.945, 1.251, 0.906], [3.093, 3.351, 1.086], [1.0, 8.854, 0.199], [9.277, 4.885, 3.666], [9.253, 2.171, 9.316], [6.329, 3.225, 7.179], [1.173, 7.342, 5.193], [8.076, 2.47, 3.598], [0.044, 7.235, 2.822], [4.158, 0.657, 7.139], [5.152, 8.452, 2.349], [2.007, 2.251, 6.866], [5.382, 7.463, 8.224], [3.312, 1.694, 4.007], [4.601, 5.24, 1.708], [6.576, 9.81, 7.185], [1.947, 5.586, 1.609], [3.151, 6.727, 6.816], [3.547, 7.616, 0.453], [5.723, 1.663, 2.59], [0.822, 9.602, 3.639], [8.984, 3.185, 5.787], [2.399, 0.56, 9.044], [3.922, 2.743, 8.752], [6.257, 8.908, 0.072], [1.366, 4.815, 6.194], [5.493, 3.213, 4.615], [9.92, 6.498, 0.01], [2.698, 7.884, 3.039], [9.935, 3.581, 1.282], [1.339, 3.239, 9.325], [6.47, 1.91, 9.389], [8.22, 7.372, 8.305], [8.976, 4.974, 8.044], [3.227, 4.508, 3.744], [5.783, 4.613, 9.185], [6.479, 6.505, 0.853], [5.69, 0.753, 5.028]], "Si": [[2.844, 3.767, 9.723], [5.687, 3.115, 8.633], [4.708, 7.177, 6.766], [1.193, 8.06, 3.704], [6.204, 5.263, 1.906], [9.398, 3.358, 4.208], [5.251, 10.02, 6.289], [1.852, 0.002, 0.277], [2.985, 1.486, 7.847], [7.157, 2.357, 2.246], [0.228, 2.59, 0.199], [1.592, 6.388, 6.453], [6.457, 8.096, 1.443], [7.936, 1.303, 9.797], [3.596, 8.467, 1.812], [4.899, 1.842, 4.0], [3.128, 4.666, 2.145], [9.51, 6.384, 8.627]], "Ti": [[7.026, 8.749, 8.622]]}}, "run_times": ["a learned potential's quench at 7 K/ps in LAMMPS, 4 melts to a run, 4 runs (400 to 402 atoms): 2,746 to 2,831 s each on 4 vCPUs (Intel Xeon).", "a learned potential's quench of 6 small cells in LAMMPS (79 atoms): 160 s on 4 vCPUs (Intel Xeon).", "r²SCAN relaxation, 6 runs (79 to 81 atoms): 38 to 97 s each on 16 vCPUs (Intel Xeon).", "r²SCAN single point, 6 runs (79 to 81 atoms): 6 to 13 s each on 16 vCPUs (AMD EPYC, Intel Xeon).", "HSE06 single point, 6 runs (79 to 81 atoms): 16 to 26 s each on 16 vCPUs (AMD EPYC, Intel Xeon)."]}